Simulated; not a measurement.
{"formula": "Mg3Rh4Si", "space_group": "R-3m", "property": "Bader charges", "method": {"name": "r²SCAN, with Bader's analysis of the density", "program": "our DFT code", "known_error": "In our tests on over 100 crystals, our DFT code's and VASP's mean charges of an element differed by 0.01 e in the median, and by about 0.3 e at most, in perchlorates, where our DFT code's match a calculation with all the electrons."}, "notes": ["Sites are numbered by element in the order of the structure's list, and are given only where an element's atoms differ by 0.05 e or more.", "A Bader charge is not an oxidation state: in a salt it's usually smaller, and in an alloy it also counts how the atoms share the space.", "Our own script averages the atoms' charges, and gives any maximum of the density on a bond between two like atoms of a non-metal or metalloid to those atoms.", "Electrons between the atoms, as in an electride, count as an atom's unless the density has a maximum there."], "structure": {"cell": {"a": 4.293, "c": 20.903}, "sites": [["Mg", "3a", 0, 0, 0], ["Mg", "6c", 0, 0, 0.2528], ["Rh", "6c", 0, 0, 0.1301], ["Rh", "6c", 0, 0, 0.382], ["Si", "3b", 0, 0, 0.5]], "relaxed_in": "r²SCAN", "starting_structure": "a guess, made by putting other elements into another crystal's structure, and relaxing or resizing it with learned potentials"}, "values": {"mean_charges_e": {"Mg": 1.59, "Rh": -1.33, "Si": 0.56}, "charges_of_unlike_sites_e": {"Rh1": -1.04, "Rh2": -1.62}, "mean_basin_volumes_Å3": {"Mg": 4.9, "Rh": 21.2, "Si": 11.8}}, "ground_state": {"method": "r²SCAN", "program": "our DFT code", "energy_above_hull_meV_per_atom": 0, "magnetic_order": "none"}, "run_times": {"this_property": ["Our DFT code, r²SCAN single point with Bader charges (8 atoms, 864 k-points): 20 s on 4 vCPUs (AMD EPYC)."]}}